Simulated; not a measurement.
{"series": "Adsorption of MoCl5 on rutile TiO₂(110)", "what_changes": "how the surface is ended", "about": "These values are gathered from the members' own records, and the series may have further members that aren't given here. A pair of members is compared in the methods that have both. The methods disagree on it if two put it in opposite orders, each by more than any stated margin, and it's otherwise too close to tell if one is within that margin. Signs are counted likewise. A percentage is null where the mean size is within the margin. Agreement between methods doesn't show that they're right.", "quantities": [{"quantity": "adsorption energy, in eV", "methods_and_checks": ["Plane-wave PAW DFT, with one adsorbate in a periodic slab's cell. A learned potential proposed the poses, r²SCAN+rVV10 relaxed the best, and the other functionals took its lowest structure, which they relaxed again on metals and left as it was elsewhere, so another form may be lower in them. Each value is for the lowest structure found in which the adsorbate stays whole, counted from the clean slab and the free adsorbate, and is negative for binding. A member that reacted in every start, or in effect in its lowest structure, is missing. Reactions weren't searched for and no barrier was calculated, so a member with no remark on a lower product may be only metastable too. Members can also differ in their cell, as each one's coverage shows, and unlike surfaces in their slab's thickness and in how fully they're ended."], "members": [{"member": "bare rutile TiO₂(110)", "note": "0.9 per nm²; Cl bonded to the surface's Ti at 2.77 Å; the search also met a lower product of a reaction, at -3.06 eV in r²SCAN+rVV10; its class is unchecked against measurements", "r²SCAN+rVV10": -1.02, "rev-vdW-DF2": -0.83, "RPBE-D3": -0.85, "HSE06-D3": -1.29, "ωB97M-V": -1.06}, {"member": "chlorinated rutile TiO₂(110), with 2.6 terminal Cl and 2.6 bridging Cl per nm²", "note": "0.9 per nm²; Cl bonded to the surface's Ti at 2.51 Å; its class is unchecked against measurements", "r²SCAN+rVV10": -1.09, "rev-vdW-DF2": -0.88, "RPBE-D3": -0.77, "HSE06-D3": -1.38, "ωB97M-V": -1.13}, {"member": "fluorinated rutile TiO₂(110), with 5.2 terminal F and 5.2 bridging F per nm²", "note": "0.9 per nm²; Mo bonded to the surface's F at 2.20 Å; counted from a metastable form of the clean slab; its class is unchecked against measurements; its own record has a doubt", "r²SCAN+rVV10": -0.71, "rev-vdW-DF2": -0.67, "RPBE-D3": -0.64, "HSE06-D3": -0.61}], "agreement": {"margin": 0.05, "all methods": {"on_each_member's_sign": {"agree": 3, "disagree": 0}, "on_each_pair's_order": {"agree": 2, "disagree": 1}}, "rev-vdW-DF2 against r²SCAN+rVV10": {"on_each_member's_sign": {"agree": 3, "disagree": 0}, "on_each_pair's_order": {"agree": 2, "disagree": 0, "too_close_to_tell": 1}, "mean_difference": 0.147, "mean_absolute_difference_as_percent_of_the_mean_size": 15.6, "mean_absolute_difference_in_changes_between_members_as_percent_of_their_mean_size": 44.7}, "RPBE-D3 against r²SCAN+rVV10": {"on_each_member's_sign": {"agree": 3, "disagree": 0}, "on_each_pair's_order": {"agree": 2, "disagree": 1}, "mean_difference": 0.187, "mean_absolute_difference_as_percent_of_the_mean_size": 19.9, "mean_absolute_difference_in_changes_between_members_as_percent_of_their_mean_size": 65.8}, "HSE06-D3 against r²SCAN+rVV10": {"on_each_member's_sign": {"agree": 3, "disagree": 0}, "on_each_pair's_order": {"agree": 3, "disagree": 0}, "mean_difference": -0.153, "mean_absolute_difference_as_percent_of_the_mean_size": 23.4, "mean_absolute_difference_in_changes_between_members_as_percent_of_their_mean_size": 102.6}, "ωB97M-V against r²SCAN+rVV10": {"on_each_member's_sign": {"agree": 2, "disagree": 0}, "on_each_pair's_order": {"agree": 1, "disagree": 0}, "mean_difference": -0.04, "mean_absolute_difference_as_percent_of_the_mean_size": 3.8, "mean_absolute_difference_in_changes_between_members_as_percent_of_their_mean_size": 0.0}}}]}